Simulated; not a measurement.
{"film": "amorphous In–Nb oxide (In:Nb = 5:1)", "defect": "one H in an oxygen vacancy", "series": "Single H atoms in oxygen vacancies in amorphous In–Nb oxide (In:Nb = 5:1), from site to site", "method": "Plane-wave PAW DFT in our DFT code, at the one k-point (¼, ¼, ¼) and at the film's own fixed lattice. r²SCAN found the structures, with the middle of a smooth cutoff at 330 eV in the searches and then at 540 eV. HSE06, DD-PBE0 and HISS are single points at those structures, at 510 eV. DD-PBE0 has 1/ε∞ = 0.242 of exact exchange, by the film's calculated ε∞, and HISS is a double range-separated hybrid. An even number of electrons was relaxed without spin, and then tested for a lower magnetic state in r²SCAN, but in the hybrids' single points only at saddles with a narrow gap, and where Nb has about a fifth or more of r²SCAN's highest filled level. \"HSE06, relaxed\" is no single point, but has each structure converged again in HSE06. At each charge DFT relaxed starting structures about the site, and for a full shell that stayed there a learned potential proposed more. The lowest form at the site was taken, which needn't be the lowest in the cell. Where hops were searched, it then settled, step by step, into any lower minimum that it reaches with its electrons kept, either over less than 0.2 eV or, if that minimum is no hop away, by a way no higher than its lowest hop. Values are for the settled form unless they say otherwise. No search was made for single electrons on one or two Nb ions, which r²SCAN may not hold. Only forms with the H on metal were searched, and a hydroxyl beside trapped electrons may lie lower, as one did by 1.1 eV in r²SCAN in a cell of amorphous SnO₂. Further electrons count as the defect's if a metal within 4.2 Å of the H has a good share of them, so their trap may be a new bond beside it. Some starts at −1 moved metals, an O or the H by 1 to 3 Å to make room for one, and how fast such a form arises is unknown. The learned potential followed up only the first round of those starts, and only where that gave a new or lower form. A hop moves an O or H by over 1.5 Å to another site, or changes what an H is bonded to. It keeps any trapped electrons at every minimum and saddle on its way, and in r²SCAN has a barrier back of at least 0.15 eV. Its barrier is r²SCAN's highest saddle over the start, with no zero-point energy or correction for images. Where it has several, those within 0.1 eV of that one were tested too, and some lower ones, as where its prefactor is large. Its rate adds the waiting time over any of them that lengthens the wait by a quarter or more in some method. An untested one may still be the slowest. A rate is along that one way, and counts no time in any minimum but the start. A hop's end may fall further. A single hop may be undone, so these aren't the activation energies of diffusion. Climbing-image nudged elastic bands (NEBs) ran towards the likeliest neighbouring minima. A saddle was sought at each hump, and any that converged was relaxed down both sides, until saddles, or NEBs with no hump, joined the two ends, or a few rounds had run. The lowest hops found are given, with each sort of end in turn. Rates are from harmonic transition-state theory with quantum modes and no thermal expansion, times Skodje and Truhlar's tunnelling factor for a parabolic barrier. A prefactor is one saddle's rate divided by exp(−barrier/kT), so it includes the zero-point energy, which the barrier leaves out. Every method's rate has r²SCAN's prefactor, in which any other mode within 15 cm⁻¹ of zero counts as 15. The modes are the whole cell's, at the lower cutoff. Structures and charges are r²SCAN's. A metal counts as bonded to O and to H within 2.65 and 2.45 Å for In and 2.65 and 2.35 Å for Nb. A bond to O is broken or made if it passes that by 0.15 Å on both sides. Coordinates are in Å from the O, the vacant site, the H or the middle of two H.", "film's_making": "The film is modelled by 6 cubic and periodic cells of 160 atoms, with no surface and no hydrogen of their own. They're fully oxidised (In at +3, Nb at +5), so no cation dopes them, and they have no carriers. A learned potential cooled each from a melt, at 30 K/ps from 1,900 to 700 K, at no pressure. Its cations began mixed at random, and cells so small can't show whether they would separate. r²SCAN relaxed the cells to zero pressure, though a cube keeps a shear stress, mostly of 1 to 2 GPa, and aged them: it put a vacancy (neutral, and +2) or a proton at each O, or a hydride beside each metal atom, relaxed, undid that and relaxed again, and kept forms that were over 0.04 eV lower with no O–O or metal–metal bond. A wider search can still find lower ones. A sputtered or ALD film isn't made so, and its structure may differ.", "known_errors": "A random sample of defects was repeated, across some tens of amorphous oxides of In or Sn with various other cations. At the same structures, 55 r²SCAN barriers differed in VASP by 0.04 eV (root mean square; 5% of their mean). Against the RPA at the same structures, 227 barriers differed by 14% of their mean in r²SCAN, 8% in HSE06, 7% in DD-PBE0 and 18% in HISS (root mean squares). On average r²SCAN's were 7% lower, and HISS's 7% higher. The following tests are of the same methods in amorphous In–Ga–Zn oxides, and not in this film. At 34 sites r²SCAN's search was repeated with twice the effort and another seed. Of their 50 lowest barriers, 37 stayed within 0.05 eV. The rest moved by a median of 24%, and three several-fold, mostly as the defect began in another form. At the full cutoff and with opposite finite differences, 12 hops' r²SCAN prefactors moved by 0.08 of a decade (root mean square; 20%), but the harmonic approximation itself wasn't tested. Converged again in cells eight times as large, in r²SCAN at the lower cutoff, 61 barriers moved by 0.10 eV (root mean square; 12% of their mean), and most where the defect rearranges the film widely. Nine more had saddles whose filled level lay over r²SCAN's conduction edge or within 0.3 eV of it, and at least four of those ionised. Even with their electrons kept at the defect, the nine fell by 25% on average (17% in HSE06 at those structures), and two by over 75%.", "lab_check": "Nothing that this method gives for defects in this film has been checked against measurements. Against six measured amorphous oxides with Sn or Mg, HSE06's gaps were on average 31% too narrow, and HISS's and DD-PBE0's 12 and 15% off (root mean squares). What follows is of the same method in oxides of In, Ga and Zn alone. We found no measured barrier or rate that is known to be this defect's, so these values are unchecked. Models of films' anneals and transistors' drift that were built on like calculations have missed their tests against measurements.", "cell": {"atoms": "In50 Nb10 O100", "side_Å": 12.75, "film's_density_g/cm³": 6.45}, "site": "cell 1, site 144 (In3), an O that was chosen at random, apart from its cell's others", "charges": [{"charge": "+1", "start": {"vacant_O_site_in_the_perfect_film": {"its_metals_(and_how_many_O_each_has)": "In at 2.10 Å (5 O), In at 2.12 Å (5 O), In at 2.12 Å (6 O)", "Bader_charge_e": -1.24, "electron's_potential_energy_over_the_mean_at_O_eV": 0.03}, "hydrogen_is": "H on metal", "hydrogen": [{"nearest_O_Å": 2.467, "its_metals": "In at 1.98 Å (5 O), In at 2.11 Å (5 O), In at 2.16 Å (5 O)", "Bader_charge_e": -0.47}]}, "search": "36 relaxations at neighbouring places, 28 NEBs and 35 saddles", "ionising": "It can give electrons to the conduction band, as it becomes a hydroxyl. In r²SCAN the lowest such way found has its top 1.47 eV over the start. That is only an upper bound, and has no rate, since the band lies well over its true edge at this k-point.", "hops": [{"hop": "from H on metal to a hydroxyl", "saddles_on_the_way": 1, "H_moves_Å": [1.55], "film's_change": {"furthest_move": "O by 0.55 Å", "move_over_0.5_Å": "1 O", "bonds_broken": "1 In–O and 1 Nb–O", "bonds_made": "1 In–O"}, "saddle": {"its_unstable_mode_moves_most": "H", "hydrogen": [{"nearest_O_Å": 1.459, "its_metals": "In at 2.02 Å (5 O), In at 2.29 Å (5 O), In at 2.42 Å (5 O)", "Bader_charge_e": -0.14}], "atoms_within_3.5_Å_of_the_moving_H_xyz": "H 0.00 0.00 0.00; O -1.10 0.29 0.92; In 0.81 -1.71 -0.73; In 1.08 1.44 1.42; In 0.17 0.84 -2.26; O -0.09 2.70 0.13; O -0.65 -1.39 -2.29; In -2.12 -1.57 1.18; O 1.58 -0.35 2.53; In -2.25 2.02 0.06; O -0.86 -2.94 0.09; O -1.83 1.50 -1.97; O 2.19 -0.23 -2.39; O 1.72 -2.74 0.95; O 3.39 -0.43 0.40", "imaginary_wavenumber_cm⁻¹": 1249}, "end": {"hydrogen_is": "a hydroxyl", "hydrogen": [{"nearest_O_Å": 0.981, "next_O_Å": 2.61, "between_those_O_Å": 2.84, "nearest_O's_metals": "In at 2.13 Å (5 O), In at 2.27 Å (6 O)", "Bader_charge_e": 0.47}], "trapped_electrons": {"of_the_highest_filled_level": "In with 4 O has 14% (and gains 0.54 e), In with 5 O has 8% (and gains 0.27 e), In with 4 O has 7% (and gains 0.24 e)", "closest_of_those_metals": "In–In at 3.01 Å, against 3.16 in the perfect film"}}, "end_over_the_start_eV": {"r²SCAN": 0.07, "HSE06": 0.01, "DD-PBE0": 0.01, "HISS": 0.27, "HSE06, relaxed": 0.02}, "barrier_eV": {"r²SCAN": 0.88, "HSE06": 0.94, "DD-PBE0": 0.94, "HISS": 1.2, "HSE06, relaxed": 0.95}, "barrier's_range_across_methods": {"eV": 0.32, "percent_of_their_mean": 33}, "zero-point_change_eV": -0.07, "rates": {"100 °C": {"prefactor_THz": 1600.0, "log10_of_the_rate_per_second": {"r²SCAN": 3.3, "HSE06": 2.6, "DD-PBE0": 2.5, "HISS": -1.0, "HSE06, relaxed": 2.4}, "range_in_decades": 4.3, "H's_rate_over_D's": 3.3}, "250 °C": {"prefactor_THz": 580.0, "log10_of_the_rate_per_second": {"r²SCAN": 6.3, "HSE06": 5.7, "DD-PBE0": 5.7, "HISS": 3.2, "HSE06, relaxed": 5.7}, "range_in_decades": 3.1, "H's_rate_over_D's": 2.0}, "400 °C": {"prefactor_THz": 400.0, "log10_of_the_rate_per_second": {"r²SCAN": 8.0, "HSE06": 7.6, "DD-PBE0": 7.6, "HISS": 5.6, "HSE06, relaxed": 7.5}, "range_in_decades": 2.4, "H's_rate_over_D's": 1.7}}}, {"hop": "from H on metal to a hydroxyl", "saddles_on_the_way": 1, "H_moves_Å": [2.76], "film's_change": {"furthest_move": "O by 0.38 Å", "bonds_broken": "1 In–O", "bonds_made": "1 In–O"}, "saddle": {"its_unstable_mode_moves_most": "H", "hydrogen": [{"nearest_O_Å": 1.393, "next_O_Å": 2.56, "between_those_O_Å": 2.97, "nearest_O's_metals": "Nb at 2.01 Å (6 O), In at 2.28 Å (6 O), Nb at 2.59 Å (6 O)", "its_metals": "In at 1.98 Å (4 O), In at 2.18 Å (5 O)", "Bader_charge_e": -0.08}], "atoms_within_3.5_Å_of_the_moving_H_xyz": "H 0.00 0.00 0.00; O 1.36 -0.20 0.22; In -1.14 -1.46 -0.69; In -0.96 1.49 1.27; O 0.32 0.10 -2.54; O -0.34 -0.21 2.53; Nb 2.01 0.21 -1.64; O 1.16 2.13 1.39; O -0.24 -2.61 0.97; Nb 0.81 -1.68 2.28; In -1.73 1.12 -2.42; O -3.05 0.59 1.07; O 1.81 2.29 -1.61; O -0.03 -3.10 -1.51; In 3.11 0.48 1.50", "imaginary_wavenumber_cm⁻¹": 1282}, "end": {"hydrogen_is": "a hydroxyl", "hydrogen": [{"nearest_O_Å": 1.074, "next_O_Å": 1.37, "between_those_O_Å": 2.44, "nearest_O's_metals": "Nb at 2.13 Å (6 O), In at 2.25 Å (5 O), Nb at 2.51 Å (6 O)", "Bader_charge_e": 0.62}], "trapped_electrons": {"of_the_highest_filled_level": "In with 4 O has 17% (and gains 0.51 e), In with 5 O has 14% (and gains 0.40 e)", "closest_of_those_metals": "In–In at 2.91 Å, against 3.16 in the perfect film"}}, "end_over_the_start_eV": {"r²SCAN": -0.4, "HSE06": -0.55, "DD-PBE0": -0.54, "HISS": -0.4, "HSE06, relaxed": -0.53}, "barrier_eV": {"r²SCAN": 1.04, "HSE06": 1.08, "DD-PBE0": 1.09, "HISS": 1.34, "HSE06, relaxed": 1.08}, "barrier's_range_across_methods": {"eV": 0.3, "percent_of_their_mean": 27}, "zero-point_change_eV": -0.05, "rates": {"100 °C": {"prefactor_THz": 150.0, "log10_of_the_rate_per_second": {"r²SCAN": 0.1, "HSE06": -0.4, "DD-PBE0": -0.5, "HISS": -4.0, "HSE06, relaxed": -0.5}, "range_in_decades": 4.1, "H's_rate_over_D's": 3.2}, "250 °C": {"prefactor_THz": 56.0, "log10_of_the_rate_per_second": {"r²SCAN": 3.7, "HSE06": 3.3, "DD-PBE0": 3.3, "HISS": 0.8, "HSE06, relaxed": 3.3}, "range_in_decades": 2.9, "H's_rate_over_D's": 1.9}, "400 °C": {"prefactor_THz": 40.0, "log10_of_the_rate_per_second": {"r²SCAN": 5.8, "HSE06": 5.5, "DD-PBE0": 5.5, "HISS": 3.5, "HSE06, relaxed": 5.5}, "range_in_decades": 2.3, "H's_rate_over_D's": 1.7}}}, {"hop": "from H on metal to a hydroxyl", "saddles_on_the_way": 1, "H_moves_Å": [2.81], "film's_change": {"furthest_move": "In by 0.69 Å", "move_over_0.5_Å": "3 In and 2 O", "bonds_broken": "4 In–O", "bonds_made": "4 In–O"}, "saddle": {"its_unstable_mode_moves_most": "H", "hydrogen": [{"nearest_O_Å": 1.271, "next_O_Å": 2.87, "between_those_O_Å": 2.79, "nearest_O's_metals": "Nb at 1.94 Å (6 O), In at 2.17 Å (5 O), In at 2.64 Å (5 O)", "Bader_charge_e": 0.01}], "atoms_within_3.5_Å_of_the_moving_H_xyz": "H 0.00 0.00 0.00; O 0.66 -0.79 -0.75; In -1.54 0.61 -1.14; In -0.56 0.90 2.09; In -0.63 -2.40 -0.07; Nb 2.57 -0.80 -0.42; O 2.26 -0.89 1.53; O -2.06 -1.62 -1.35; O -0.57 2.58 -1.48; O 1.39 1.62 2.22; O 2.62 1.42 -0.76; O -1.78 2.54 1.05; O -2.58 0.07 2.02; O 0.42 -2.99 1.62", "imaginary_wavenumber_cm⁻¹": 1374}, "end": {"hydrogen_is": "a hydroxyl", "hydrogen": [{"nearest_O_Å": 1.016, "next_O_Å": 1.6, "between_those_O_Å": 2.6, "nearest_O's_metals": "Nb at 2.04 Å (6 O), In at 2.24 Å (5 O)", "Bader_charge_e": 0.61}], "trapped_electrons": {"of_the_highest_filled_level": "In with 4 O has 19% (and gains 0.62 e), In with 4 O has 14% (and gains 0.42 e), In with 5 O has 4% (and gains 0.14 e)", "closest_of_those_metals": "In–In at 2.88 Å, against 3.16 in the perfect film"}}, "end_over_the_start_eV": {"r²SCAN": 0.51, "HSE06": 0.35, "DD-PBE0": 0.36, "HISS": 0.51, "HSE06, relaxed": 0.33}, "barrier_eV": {"r²SCAN": 1.27, "HSE06": 1.19, "DD-PBE0": 1.2, "HISS": 1.34, "HSE06, relaxed": 1.21}, "barrier's_range_across_methods": {"eV": 0.15, "percent_of_their_mean": 12}, "zero-point_change_eV": -0.03, "rates": {"100 °C": {"prefactor_THz": 120.0, "log10_of_the_rate_per_second": {"r²SCAN": -3.1, "HSE06": -1.9, "DD-PBE0": -2.1, "HISS": -4.0, "HSE06, relaxed": -2.3}, "range_in_decades": 2.1, "H's_rate_over_D's": 4.2}, "250 °C": {"prefactor_THz": 41.0, "log10_of_the_rate_per_second": {"r²SCAN": 1.4, "HSE06": 2.2, "DD-PBE0": 2.1, "HISS": 0.7, "HSE06, relaxed": 2.0}, "range_in_decades": 1.5, "H's_rate_over_D's": 2.1}, "400 °C": {"prefactor_THz": 30.0, "log10_of_the_rate_per_second": {"r²SCAN": 4.0, "HSE06": 4.6, "DD-PBE0": 4.5, "HISS": 3.4, "HSE06, relaxed": 4.4}, "range_in_decades": 1.2, "H's_rate_over_D's": 1.7}}}]}], "note_on_the_runs": "A run of rough relaxations has up to four, with the time of all and the steps of the longest.", "run_times": ["rough r²SCAN relaxations of a search, in our DFT code, 9 runs (160 atoms): 533 to 1,051 s each on 4 vCPUs (AMD EPYC, Intel Xeon).", "rough r²SCAN bands, with their saddles and descents, in our DFT code, 28 runs (160 atoms): 278 to 9,215 s each on 4 vCPUs (AMD EPYC, Intel Xeon).", "r²SCAN saddle search and single point, in our DFT code, 4 runs (160 atoms): 260 to 441 s each on 8 vCPUs (AMD EPYC, Intel Xeon).", "single points in HSE06, DD-PBE0, HISS, with the search for lower states, in our DFT code, 5 runs (160 atoms): 870 to 1,189 s each on 16 vCPUs (AMD EPYC, Intel Xeon).", "HSE06 saddle search and single point, in our DFT code, 3 runs (160 atoms): 883 to 1,701 s each on 16 vCPUs (AMD EPYC, Intel Xeon).", "r²SCAN relaxation and single point, in our DFT code, 3 runs (160 atoms): 249 to 1,012 s each on 8 vCPUs (AMD EPYC, Intel Xeon).", "HSE06 relaxation and single point, in our DFT code, 3 runs (160 atoms): 642 to 1,011 s each on 16 vCPUs (AMD EPYC, Intel Xeon).", "the whole cell's rough r²SCAN force constants, by finite differences, in our DFT code, 4 runs (160 atoms): 168 to 220 s each on one H100.", "single points in HSE06, DD-PBE0, HISS, with the search for lower states, in our DFT code (160 atoms): 3,592 s on 32 vCPUs (Intel Xeon)."]}